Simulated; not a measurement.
{"subject": "Segregation of Zr to the Σ3 (112)[1-10] symmetric tilt boundary of Al (fcc)", "series": ["Guests at the Σ3 (112)[1-10] symmetric tilt boundary of Al (fcc), in which the guest changes", "Zr at the grain boundaries of Al (fcc), in which the boundary changes", "Zr at the Σ3 (112)[1-10] symmetric tilt boundary of fcc metals, in which the host changes"], "method": "Plane-wave PAW r²SCAN, at a cutoff of 300 eV, with no spin–orbit coupling, zero-point energy or entropy. The periodic cell has 128 sites and one guest for every 0.78 nm² of the boundary, 8.9 Å from its images. Its size is fixed, and its second boundary, whose atoms are held, is 13.4 Å away. The learned potential PET-MAD proposed forms at the boundary from 24 starts. r²SCAN relaxed 6 of those forms, mostly the likeliest to be lowest. The perfect crystal, in a cell of 256 sites, was searched likewise. The starts had the guest both on sites and in holes, and an atom that it replaces goes to the perfect crystal. A guest beside a vacancy wasn't tried, and a large one may lie lower there. Relaxations ran to 0.015 eV/Å, looser than the program's default, on 4 k-points with a Gaussian smearing of 0.25 eV. Each energy is a single point on 26 k-points, at a smearing of 0.15 eV, with a search for lower electronic states, extrapolated to no smearing. In those the program solves a few k-points and interpolates to the rest, which isn't its default, and the search's trials take a coarser mesh. The other cells' meshes are about as dense. The other methods are such single points on r²SCAN's lowest structures, scaled to their own volume of Al: PBEsol (300 eV, lengths × 1.0048) and RPBE (300 eV, lengths × 1.0177). Neighbours are an element's atoms up to 1.25 times as far as its nearest. A Bader charge is left out where the program warned that the basins are ill-defined. A segregation energy is a form's energy less that of the guest's lowest form in the perfect crystal, so a negative one means that the boundary binds it. Whether the guest would dissolve or precipitate isn't tested.", "known_errors": "In our tests on 14 cases in metals, twice the area moved the lowest segregation energy by 0.04 eV on average (6% of the mean size, and at most 0.20 eV), and the change in the work of separation by 0.05 eV on average (5% of the mean size, and at most 0.39 eV). Harder searches on other potentials found a form over 0.05 eV lower, in the bulk or at the boundary, in none of 40 random cases, and on the faces in 1 of 40.", "lab_check": "This sort missed its lab check, of segregation energies in metals. Differences between guests' enthalpies in one metal were off by 0.43 eV, or 139% of their measured size. The median of three of our higher-energy boundaries stood for a polycrystal. Ours is the lowest site's energy at 0 K, while a measurement is made hot, and averages over many sites.", "clean_boundary": {"method": "r²SCAN", "crystal": "fcc", "sigma": 3, "disorientation_deg": 60.0, "energy_J_m2": 0.508, "excess_volume_A": 0.34, "work_of_separation_J_m2": 1.65, "roomiest_hole_radius_A": 2.2, "roomiest_hole_radius_in_the_bulk_A": 2.0, "repeat_in_coincidence_cells": 1, "found_by": "A search of 2,424 trials on interatomic potentials, ranked by the learned PET-MAD, varied the grains' slide, the boundary's number of atoms and its repeat, at the crystal's composition. r²SCAN relaxed the lowest candidates, and this is the lowest of those that ended soundly, or the simplest that ties with it."}, "doubts": ["Some of these results are doubtful; see the notes after them."], "in_the_perfect_crystal": [{"form": "in place of Al", "r²SCAN": {"site_without_the_guest": {"neighbours": "12 Al at a mean 2.82 Å", "Voronoi_volume_A3": 15.9}, "guest_to_neighbours_A": {"Al": [2.86, 2.86, 2.86, 2.86, 2.86, 2.86, 2.86, 2.86, 2.86, 2.86, 2.87, 2.87]}, "guest_Voronoi_volume_A3": 16.6, "largest_move_of_the_host_A": 0.04, "guest_Bader_charge_e": 0.77}}], "at_the_boundary": [{"form": "in place of Al, 1.1 Å from the plane", "such_places_per_nm2": 5.12, "r²SCAN": {"site_without_the_guest": {"neighbours": "11 Al at a mean 2.84 Å", "Voronoi_volume_A3": 17.3}, "guest_off_that_site_A": 0.31, "guest_to_neighbours_A": {"Al": [2.85, 2.85, 2.87, 2.87, 2.87, 2.87, 2.93, 2.94, 3.04, 3.06, 3.06, 3.18, 3.19]}, "guest_Voronoi_volume_A3": 17.8, "largest_move_of_the_host_A": 0.28, "guest_Bader_charge_e": 0.91, "segregation_energy_eV": -0.6}}, {"form": "in place of Al, 3.1 Å from the plane", "such_places_per_nm2": 5.12, "r²SCAN": {"site_without_the_guest": {"neighbours": "12 Al at a mean 2.83 Å", "Voronoi_volume_A3": 16.0}, "guest_to_neighbours_A": {"Al": [2.79, 2.84, 2.84, 2.86, 2.87, 2.87, 2.87, 2.88, 2.89, 2.9, 2.91, 2.92]}, "guest_Voronoi_volume_A3": 16.7, "largest_move_of_the_host_A": 0.13, "guest_Bader_charge_e": 0.79, "segregation_energy_eV": -0.29}}, {"form": "in place of Al, 2.2 Å from the plane (the roomiest site)", "such_places_per_nm2": 5.12, "r²SCAN": {"site_without_the_guest": {"neighbours": "11 Al at a mean 2.88 Å", "Voronoi_volume_A3": 17.8}, "guest_off_that_site_A": 0.38, "guest_to_neighbours_A": {"Al": [2.85, 2.85, 2.86, 2.89, 2.89, 2.91, 2.92, 2.98, 3.16, 3.17, 3.21, 3.23, 3.23]}, "guest_Voronoi_volume_A3": 18.7, "largest_move_of_the_host_A": 0.25, "guest_Bader_charge_e": 0.97, "segregation_energy_eV": -0.29}}, {"form": "in place of Al, 2.9 Å from the plane", "such_places_per_nm2": 5.12, "r²SCAN": {"site_without_the_guest": {"neighbours": "12 Al at a mean 2.82 Å", "Voronoi_volume_A3": 15.9}, "guest_to_neighbours_A": {"Al": [2.82, 2.84, 2.84, 2.85, 2.85, 2.86, 2.86, 2.86, 2.86, 2.9, 2.91, 2.91]}, "guest_Voronoi_volume_A3": 16.6, "largest_move_of_the_host_A": 0.38, "guest_Bader_charge_e": 0.79, "segregation_energy_eV": -0.14}}, {"form": "in place of Al, 1.5 Å from the plane", "such_places_per_nm2": 5.12, "r²SCAN": {"site_without_the_guest": {"neighbours": "11 Al at a mean 2.82 Å", "Voronoi_volume_A3": 16.7}, "guest_off_that_site_A": 0.72, "guest_to_neighbours_A": {"Al": [2.85, 2.86, 2.88, 2.88, 2.89, 2.89, 2.9, 2.9, 3.19, 3.2, 3.26, 3.27, 3.33]}, "guest_Voronoi_volume_A3": 18.8, "largest_move_of_the_host_A": 0.79, "guest_Bader_charge_e": 0.98, "segregation_energy_eV": -0.06}}, {"form": "in place of Al, 3.7 Å from the plane", "such_places_per_nm2": 5.12, "r²SCAN": {"site_without_the_guest": {"neighbours": "12 Al at a mean 2.84 Å", "Voronoi_volume_A3": 16.2}, "guest_to_neighbours_A": {"Al": [2.83, 2.84, 2.84, 2.86, 2.87, 2.87, 2.88, 2.9, 2.92, 2.92, 2.94, 2.94]}, "guest_Voronoi_volume_A3": 16.9, "largest_move_of_the_host_A": 0.15, "guest_Bader_charge_e": 0.79, "segregation_energy_eV": -0.03}}], "lowest_form": {"segregation_energy_eV": {"r²SCAN": -0.6, "PBEsol": -0.48, "RPBE": -0.45}, "agreement": "The methods agree on the sign. In r²SCAN, PBEsol and RPBE the boundary binds the guest. They span 0.15 eV, or 25% of the largest."}, "cohesion": {"method": "The cell is parted at the weakest cut that was found for the clean boundary (others may be as weak) by 13 Å of vacuum, with a dipole correction, and relaxed. The change in the work of separation is the guest's energy on the faces less that in its lowest form at the boundary (Rice and Wang's measure), so a positive one strengthens it and a negative one embrittles it. This is ideal brittle parting, with no plasticity, and it matters only as far as the guest gathers there. r²SCAN relaxed 3 of the potential's forms on the faces.", "lab_check": "This sort passed its lab check, of the sign of a guest's effect on cohesion in metals. Most of those measurements are loose, and the size of the change is unchecked.", "with_the_guest_in_its_lowest_form_on_or_just_under_either_face": {"form": "in place of Al, 1.2 Å beneath the outermost plane of a face, though open to the vacuum", "r²SCAN": {"site_without_the_guest": {"neighbours": "10 Al at a mean 2.83 Å"}, "guest_to_neighbours_A": {"Al": [2.86, 2.88, 2.88, 2.88, 2.88, 2.88, 2.89, 2.99, 3.0, 3.0]}, "largest_move_of_the_host_A": 0.26, "change_in_work_function_eV": -0.02, "segregation_energy_eV": 0.09}, "change_in_work_of_separation_eV_per_guest": {"r²SCAN": 0.69, "PBEsol": 0.76, "RPBE": 0.69}, "at_this_coverage": {"r²SCAN": {"J_m2": 0.14, "percent_of_the_clean_work": 8.6}}, "agreement": "The methods agree on the sign. In r²SCAN, PBEsol and RPBE it raises the work of separation of the boundary. They span 0.07 eV, or 9% of the largest."}, "with_the_guest_left_where_that_cut_finds_it": {"form": "in place of Al, 0.6 Å beneath the outermost plane of a face, though open to the vacuum", "r²SCAN": {"site_without_the_guest": {"neighbours": "9 Al at a mean 2.80 Å"}, "guest_to_neighbours_A": {"Al": [2.84, 2.84, 2.85, 2.85, 2.88, 2.88, 2.88, 2.92, 2.92]}, "largest_move_of_the_host_A": 0.16, "guest_Bader_charge_e": 0.86, "change_in_work_function_eV": -0.11, "segregation_energy_eV": 0.29}, "change_in_work_of_separation_eV_per_guest": {"r²SCAN": 0.89, "PBEsol": 0.95, "RPBE": 0.85}, "at_this_coverage": {"r²SCAN": {"J_m2": 0.18, "percent_of_the_clean_work": 11.1}}, "agreement": "The methods agree on the sign. In r²SCAN, PBEsol and RPBE it raises the work of this parting, which isn't the easiest. They span 0.10 eV, or 11% of the largest."}}, "structure": {"about": "The lowest form at the boundary, relaxed in r²SCAN, in Å, from the guest outwards. The boundary is normal to z.", "cell": [[5.649, 6.919, 0.0], [-5.649, 6.919, 0.0], [0.0, 0.0, 26.775]], "atoms": "Zr 0.00 0.00 0.00; Al 1.49 -2.41 0.33; Al -1.49 -2.41 0.33; Al -2.86 0.03 -0.13; Al 2.87 0.03 -0.13; Al -1.43 1.97 1.53; Al 1.43 1.96 1.53; Al -1.39 2.28 -1.22; Al 1.40 2.28 -1.22; Al 0.00 -2.30 -1.99; Al 1.41 -0.02 -2.71; Al -1.41 -0.02 -2.71; Al -1.41 -0.47 2.81; Al 1.41 -0.48 2.82; Al 0.00 -2.84 2.56; Al 2.85 -2.34 -2.05; Al -2.85 -2.34 -2.06; Al 0.01 2.30 -3.67; Al 0.00 1.72 4.01; Al -2.82 -2.85 2.59; Al 2.82 -2.85 2.59; Al -1.40 4.61 0.33; Al 1.39 4.62 0.33; Al 0.00 4.08 2.60; Al 1.42 -4.64 -1.22; Al -1.42 -4.64 -1.22; Al 0.00 4.57 -2.07; Al -4.23 -0.03 -2.75; Al 4.23 -0.03 -2.75; Al -2.80 2.28 -3.63; Al 2.81 2.28 -3.64; Al -2.81 1.70 3.99; Al 2.81 1.70 3.99; Al -1.40 -2.31 -4.44; Al 1.42 -2.30 -4.44; Al -4.22 -0.52 3.02; Al 4.23 -0.52 3.02; Al 0.01 0.00 -5.23; Al -1.39 -5.04 1.51; Al 1.39 -5.04 1.51; Al 0.01 -0.61 5.50; Al 0.00 -4.63 -3.63; Al -1.40 -2.92 4.92; Al 1.41 -2.92 4.92; Al -2.81 0.00 -5.26; Al 2.83 0.00 -5.27; Al -2.81 -0.60 5.58; Al 2.82 -0.61 5.58; Al -1.41 4.02 4.93; Al 1.42 4.02 4.93; Al 0.00 -5.22 3.99; Al -1.40 4.62 -4.49; Al 1.41 4.62 -4.49; Al -1.40 2.32 -6.08; Al 1.43 2.32 -6.08; Al -1.40 1.67 6.45; Al 1.42 1.67 6.45; Al 0.00 -6.87 -0.19; Al 0.02 -2.27 -6.89; Al -5.64 0.01 -5.26; Al -1.40 -4.60 -6.06; Al 1.42 -4.60 -6.06; Al -2.80 -2.27 -6.92; Al 2.84 -2.27 -6.92; Al -1.39 0.03 -7.75; Al 0.01 -2.93 7.32; Al 1.44 0.03 -7.75; Al -4.22 1.67 6.45; Al 4.24 1.68 6.45; Al -1.38 -0.64 8.08; Al 1.43 -0.64 8.09; Al 0.02 3.99 7.33; Al 0.02 4.65 -6.93; Al -2.81 -2.94 7.32; Al 2.84 -2.94 7.32; Al 0.01 6.33 5.60; Al 0.03 2.34 -8.48; Al -4.21 0.03 -7.75; Al 4.26 0.03 -7.75; Al 0.02 1.66 8.90; Al -4.21 -0.63 8.09; Al 4.25 -0.63 8.09; Al -2.80 2.34 -8.47; Al 2.86 2.34 -8.48; Al -2.80 1.66 8.90; Al 2.85 1.66 8.90; Al 0.03 -4.58 -8.47; Al -1.38 -2.24 -9.37; Al 1.44 -2.24 -9.37; Al -1.38 -2.95 9.74; Al 1.44 -2.95 9.74; Al 0.03 0.03 -10.32; Al 0.02 -5.25 8.89; Al -1.38 4.68 -9.38; Al 1.45 4.68 -9.38; Al 0.03 -0.65 10.58; Al -1.39 3.97 9.74; Al 1.44 3.97 9.74; Al -2.79 0.03 -10.30; Al 2.85 0.03 -10.30; Al -2.79 -0.65 10.57; Al 2.85 -0.65 10.57; Al -1.38 2.37 -10.85; Al 1.45 2.37 -10.85; Al -1.38 1.64 11.33; Al 1.44 1.64 11.33; Al -5.62 0.03 -10.30; Al -1.38 -4.55 -10.85; Al 1.45 -4.55 -10.85; Al 0.03 -2.36 -11.88; Al -4.21 1.64 11.33; Al 4.27 1.64 11.33; Al 0.03 6.27 10.57; Al -2.79 -2.36 -11.88; Al 2.86 -2.36 -11.88; Al 0.04 -2.98 12.17; Al 0.03 4.56 -11.88; Al 0.03 3.95 12.17; Al -2.79 -2.97 12.17; Al 2.86 -2.97 12.17; Al 0.03 1.64 -13.03; Al -1.38 -0.70 13.11; Al 1.45 -0.70 13.11; Al -2.79 1.64 -13.03; Al 2.86 1.64 -13.03; Al -4.20 -0.70 13.11; Al 4.27 -0.70 13.11; Al 0.03 -5.28 -13.03"}, "notes_on_the_results": {"doubts": ["In our tests transition metals in aluminium still felt their images in cells of this size, so the values may be off by about 0.1 eV, which can be all of a weak binding."]}, "run_times": ["relaxations with the learned potential PET-MAD, which propose the guest's sites, 3 runs (128 to 256 atoms): 174 to 585 s each on 16 vCPUs (AMD EPYC, Intel Xeon).", "r²SCAN relaxation, 18 runs (128 to 257 atoms): 31 to 273 s each on 8 vCPUs (AMD EPYC, AMD EPYC 9755, Intel Xeon).", "r²SCAN single point, with a search for lower electronic states, in the DFT code, 2 runs (256 atoms): 177 to 189 s each on 32 vCPUs (Intel Xeon).", "PBEsol stresses of the perfect crystal, for its lattice, in the DFT code (1 atoms): 4 s on 16 vCPUs (AMD EPYC).", "PBEsol single point, with a search for lower electronic states, in the DFT code, 4 runs (128 to 256 atoms): 12 to 28 s each on one H100.", "RPBE stresses of the perfect crystal, for its lattice, in the DFT code (1 atoms): 4 s on 16 vCPUs (AMD EPYC).", "RPBE single point, with a search for lower electronic states, in the DFT code, 4 runs (128 to 256 atoms): 12 to 16 s each on one H100.", "r²SCAN single point, with a search for lower electronic states, in the DFT code, 10 runs (128 atoms): 105 to 447 s each on 16 vCPUs (AMD EPYC, AMD EPYC 9755, Intel Xeon).", "PBEsol single point, with a search for lower electronic states, in the DFT code, 3 runs (128 atoms): 93 to 234 s each on 16 vCPUs (Intel Xeon).", "RPBE single point, with a search for lower electronic states, in the DFT code, 3 runs (128 atoms): 95 to 177 s each on 16 vCPUs (AMD EPYC, Intel Xeon, Intel Xeon 6975P-C).", "r²SCAN single point, with a search for lower electronic states, in the DFT code (128 atoms): 16 s on one H100."]}